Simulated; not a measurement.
{"formula": "MgMoNi6", "space_group": "P4/mmm", "property": "orbital make-up of the electronic states", "method": {"name": "r²SCAN, with Löwdin's projections of the states", "program": "our DFT code", "known_error": "In our tests on 61 crystals, our DFT code and VASP agreed within 0.05 eV on a centre and 1 point on a share nine times in ten, but another choice of orbitals often changes a share by 10 to 60% of itself, and typically moves a centre by 0.1 eV, or by 0.3 for an early metal's d and 0.7 for a metal's p."}, "notes": ["Our DFT code projects the states on free atoms' orbitals, made orthogonal by Löwdin's method, and our own script averages over energy, so counts and shares are approximate.", "A shell's centre is the mean energy of the middle 80% of its filled states, over all its element's atoms, and its marks are the means around their 10% and 90% points. Its count includes its share of the bonds, so a formally empty shell has one too.", "Energies are from the Fermi level, and states are counted down to −12 eV, or −17 for Mo 4d. A shell may have gaps between its marks, so its centre is a mean and needn't be a level. Weight in a distant band can pull a mark far out, and the centre too.", "Densities of states are of both spins, and are converged to about 5%, except beside narrow peaks and in dips. Those at the Fermi level are averaged over about 0.1 eV, so beside a steep edge they take in its tail.", "The rest of the states lies in shells that aren't named, such as most elements' outer s, or in no orbital, as between the atoms. Most metals' empty p shells aren't projected on, so their neighbours' counts and shares take in part of that weight."], "structure": {"cell": {"a": 3.597, "c": 7.168}, "sites": [["Mg", "1a", 0, 0, 0], ["Mo", "1b", 0, 0, 0.5], ["Ni", "1c", 0.5, 0.5, 0], ["Ni", "1d", 0.5, 0.5, 0.5], ["Ni", "4i", 0, 0.5, 0.2584]], "relaxed_in": "r²SCAN", "starting_structure": "a guess, made by putting other elements into a structure that a learned potential had relaxed, and scaling its cell"}, "values": {"filled_shells": {"Mo 4d": {"electrons_per_atom": 5.4, "centre_eV": -3.92, "lower_mark_eV": -5.6, "upper_mark_eV": -1.4}, "Ni 3d": {"electrons_per_atom": 8.9, "centre_eV": -2.24, "lower_mark_eV": -4.1, "upper_mark_eV": -0.9}}, "states_at_the_fermi_level_per_eV_per_atom": 0.24, "mean_states_per_eV_per_atom_in_ranges_from_the_fermi_level": {"−1.5 to 0 eV": 1.4, "−0.3 to 0 eV": 0.2, "0 to 0.3 eV": 0.71, "0 to 1.5 eV": 0.78}, "shares_at_the_fermi_level_percent": {"Ni 3d": 53, "Mo 4d": 36, "the rest": 11}, "states_at_the_fermi_level_per_eV_per_atom_of_its_element": {"Mo 4d": 0.68, "Ni 3d": 0.17}}, "ground_state": {"method": "r²SCAN", "program": "our DFT code", "energy_above_hull_meV_per_atom": 16, "magnetic_order": "none"}, "notes_on_the_results": {"notes": ["Within 1.5 eV of the Fermi level the density of states, per eV and atom and averaged over about 0.1 eV, is highest (2.67) at −1.40 eV. Within 1.5 eV of the Fermi level it is lowest (0.15) at −0.10 eV."]}, "run_times": {"this_property": ["Our DFT code, r²SCAN single point with density of states (8 atoms, 500 k-points, 2,916-point k-mesh for the density of states): 55 s on 4 vCPUs (Intel Xeon)."]}}